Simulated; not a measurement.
{"reaction": "Rh(hfac)(CO)2 + H2O → RhH(hfac)(OH)(CO)2", "what": "Oxidative addition in the gas: the metal inserts into the O–H bond of H2O.", "abbreviations": {"hfac": "hexafluoroacetylacetonate, C5HO2F6"}, "about": "One reaction of two uncharged molecules in the gas. The first is a precursor for atomic layer or chemical vapour deposition, a fragment of one or the product of its earlier exchanges, and the other a co-reactant, etchant, by-product or radical that it may meet. Such reactions run where doses overlap, and are only analogues of those on a surface. The reaction was listed by rule, so the same pair may react faster in another way, and its molecules may never have been made. Each is taken as a monomer, though some, such as BH3 and many of Al's, dimerise. Formulas show which atoms are joined, and no multiple bonds.", "method": {"program": "PySCF 2.15.1, in Gaussian basis sets with density fitting. Elements beyond Kr have scalar-relativistic core potentials, and lighter ones no relativity.", "search": "The learned potential OrbMol-v2 searched each molecule's shapes, conformers and spins. It sought the path from random guesses with the bonds half made, and by drawing the free molecules together, and followed each saddle down on both sides. Isomers of one complex are taken to interconvert freely.", "structures": "The lowest few forms of each molecule and the lowest path's saddles were relaxed in ωB97X-D3(BJ), in def2-TZVP with def2-SVP on C and H. So were that path's intermediates, and the reactants' complex and the deepest one where the potential binds them by over 34 kJ/mol, in one whole spin. That functional also gave the harmonic vibrations (by finite differences), the dipoles, the Mayer bond orders and the Hirshfeld charges, whose free atoms are spherical, spin-restricted Hartree–Fock ones.", "energies": "Single points on those structures in def2-TZVPD, with no counterpoise correction. ωB97M-V is the main method, and each molecule has the spin that is lowest in it. Open shells are unrestricted, and so is a singlet saddle, pair's complex or molecule with a partly filled d shell, where ωB97X-D3(BJ) finds that lower. Those states were tested for stability only in that functional, from which the others start. The d⁰ molecules of Cr, Ru and Os were tested too, unless a doubt says otherwise, but are taken as open shells only where all four functionals prefer that by 8 kJ/mol or more, since exact exchange favours it. Other singlet molecules are restricted and untested. r²SCAN has no exact exchange, and usually puts barriers too low. Spin–orbit coupling is left out, but for the levels of free O, OH and halogen atoms, which are from separate first-order PBE0 runs in our DFT code.", "thermal_terms": "Ideal gases at 1 bar, of rigid rotors with unscaled harmonic vibrations, each in one conformer. The entropy of modes under about 100 cm⁻¹ is damped by Grimme's formula. All the methods share these terms.", "rates": "Transition-state theory from the free reactants over each saddle, with Eckart's tunnelling. That is in series with their meeting, as hard spheres 5 Å across, and with the products' parting, by detailed balance with such a meeting (or for a single product, with its falling apart at kT/h). They're forward rates, in the limit of high pressure, with any complex in a steady state. An error of 10 kJ/mol changes one eightfold at 300 °C. The shared entropies' error can be tenfold too, and isn't in the spread."}, "known_errors": ["Against measurements on small molecules, ωB97M-V missed three of our five marks. Its reaction enthalpies are off by 7 kJ/mol on average (8%) in 27 cases with no transition metal, which passed, and by 20 (24%) in 14 with one, which missed. Its 16 rates of abstraction are off threefold on average, which passed. Its 12 other rates are off twentyfold, and their changes between like cases by 106%, which missed. The worst are its only two of transition metals: Ti(NMe2)4 with NH3 is ten million times too slow, for no known reason, and Fe(CO)4 with H2, which changes spin, 20,000 times too fast. Its 20 activation energies are off by 7 kJ/mol (42%), which missed. In that order CCSD(T), which lacks that Ti case, is off by 6%, 16%, elevenfold, eightfold and 21%. Four more cases have no calculated rate. Nearly all the rates are of silanes and germanes, and none is of Mo, W, Ru, Rh or Ir, nor of an exchange between centres, a silylation, an addition to an oxo or a transfer of O.", "In 47 random cases with a rate, most of them small, a separate search from other random starts gave one over ten times higher in 1 (2%), by 300,000 times, and over ten times lower in 2.", "DFT refines only the potential's lowest saddle for a stage, unless that fails. "], "molecules": {"Rh(hfac)(CO)2": {"spin": "singlet", "charges_e": ["Rh +0.25"], "dipole_D": 1.22, "symmetry_number": 2}, "H2O": {"spin": "singlet", "reacting_bonds": ["O–H 0.96 Å, order 1.00"], "dipole_D": 2.05, "symmetry_number": 2}, "RhH(hfac)(OH)(CO)2": {"spin": "singlet", "reacting_bonds": ["Rh–O 1.96 Å, order 0.89", "Rh–H 1.53 Å, order 0.91"], "charges_e": ["Rh +0.45"], "dipole_D": 4.12, "symmetry_number": 1}}, "the_parted_bond_in_the_product": "O–H 2.52 Å, order 0.00", "reaction_enthalpy_at_298_K_kJ_mol": {"ωB97M-V": 108.1, "PW6B95-D3(BJ)": 120.3, "PBE0-D3(BJ)": 115.9, "r²SCAN-D4": 83.1, "range": "37.2 kJ/mol, 35% of their mean size", "signs": "agree"}, "of_which_zero_point_kJ_mol": 3.7, "reaction_entropy_at_298_K_J_mol_K": -143.8, "ωB97M-V_reaction_free_energy_at_1_bar_kJ_mol": {"100 °C": 161.9, "200 °C": 176.4, "300 °C": 190.8, "400 °C": 204.9}, "paths": [{"whole_spin": "singlet", "tries": 216, "path": "The lowest found. A lower one may exist.", "stages": [{"saddle_between": "the reactants' complex and the product, by descents on the potential, whose saddle is like this one", "imaginary_mode_cm-1": "1200i", "enthalpy_over_the_free_reactants_at_298_K_kJ_mol": {"ωB97M-V": 179.3, "PW6B95-D3(BJ)": 185.8, "PBE0-D3(BJ)": 178.9, "r²SCAN-D4": 149.8, "range": "36.0 kJ/mol, 21% of their mean size", "signs": "agree"}, "of_which_zero_point_kJ_mol": -2.9, "entropy_at_298_K_J_mol_K": -131.9, "parting": ["O–H 1.49 Å, order 0.31"], "forming": ["Rh–O 2.02 Å, order 0.65", "Rh–H 1.57 Å, order 0.67"], "charge_on_the_first_reactants_atoms_e": 0.14, "structure_Å": "Rh 0.00 0.00 0.00; C -1.51 -0.49 -1.09; O -2.34 -0.82 -1.78; C -0.36 1.84 -0.15; O -0.56 2.95 -0.22; O 0.58 -1.96 0.10; C 0.23 -2.84 0.96; C -0.58 -2.74 2.07; H -0.73 -3.64 2.67; C -1.21 -1.54 2.51; O -1.19 -0.42 1.98; C -1.99 -1.66 3.85; F -2.66 -0.54 4.13; F -1.14 -1.91 4.86; F -2.88 -2.67 3.79; C 0.89 -4.20 0.65; F 0.52 -4.61 -0.57; F 0.56 -5.16 1.52; F 2.23 -4.08 0.66; O 1.87 0.46 0.62; H 1.34 0.29 -0.76; H 2.29 -0.39 0.81"}]}], "rates": {"°C": [100, 200, 300, 400], "log10_rate_constant_cm3_per_molecule_and_s": {"ωB97M-V": [-38.0, -32.7, -29.2, -26.7], "PW6B95-D3(BJ)": [-38.9, -33.4, -29.8, -27.2], "PBE0-D3(BJ)": [-37.9, -32.7, -29.2, -26.7], "r²SCAN-D4": [-33.9, -29.5, -26.5, -24.4], "range": [5.0, 3.9, 3.3, 2.8]}, "ωB97M-V_log10_chance_per_collision": [-28.7, -23.5, -20.0, -17.6], "ωB97M-V_limited_at_300_°C_by": "a saddle", "ωB97M-V_tunnelling_factor_at_the_highest_saddle": [2.9, 1.8, 1.5, 1.3]}, "doubts": ["A single product has to lose its energy in collisions, so at a reactor's low pressure the rate can be far lower, or the product may fall apart in another way."], "run_times": ["search over shapes, conformers and spins, with the learned potential OrbMol-v2, 3 runs (3 to 22 atoms): 13 to 146 s each on 4 vCPUs (AMD EPYC, Intel Xeon).", "ωB97X-D3(BJ) relaxations and vibrations, and single points in four functionals, in PySCF, 2 runs (19 to 22 atoms): 2,607 to 3,930 s each on 32 vCPUs (AMD EPYC, Intel Xeon).", "ωB97X-D3(BJ) relaxations and vibrations, and single points in four functionals, in PySCF (3 atoms): 18 s on 4 vCPUs (AMD EPYC).", "search for a reaction's path, with the learned potential OrbMol-v2, 3 runs (22 atoms): 655 to 910 s each on 16 vCPUs (AMD EPYC, Intel Xeon).", "ωB97X-D3(BJ) saddle search and vibrations, and single points in four functionals, in PySCF (22 atoms): 3,136 s on 32 vCPUs (AMD EPYC)."]}